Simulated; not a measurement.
{"series": "Adsorption of SF6 on bixbyite In₂O₃(111)", "what_changes": "how the surface is ended", "about": "These values are gathered from the members' own records, and the series may have further members that aren't given here. A pair of members is compared in the methods that have both. The methods disagree on it if two put it in opposite orders, each by more than any stated margin, and it's otherwise too close to tell if one is within that margin. Signs are counted likewise. A percentage is null where the mean size is within the margin. Agreement between methods doesn't show that they're right.", "quantities": [{"quantity": "adsorption energy, in eV", "methods_and_checks": ["Plane-wave PAW DFT, with one adsorbate in a periodic slab's cell. A learned potential proposed the poses, r²SCAN+rVV10 relaxed the best, and the other functionals took its lowest structure, which they relaxed again on metals and left as it was elsewhere, so another form may be lower in them. Each value is for the lowest structure found in which the adsorbate stays whole, counted from the clean slab and the free adsorbate, and is negative for binding. A member that reacted in every start, or in effect in its lowest structure, is missing. Reactions weren't searched for and no barrier was calculated, so a member with no remark on a lower product may be only metastable too. Members can also differ in their cell, as each one's coverage shows, and unlike surfaces in their slab's thickness and in how fully they're ended."], "members": [{"member": "bare bixbyite In₂O₃(111)", "note": "0.6 per nm²; no bond to the surface; its class is unchecked against measurements", "r²SCAN+rVV10": -0.44, "rev-vdW-DF2": -0.26, "RPBE-D3": -0.26, "HSE06-D3": -0.36, "ωB97M-V": -0.42}, {"member": "fluorinated bixbyite In₂O₃(111), with 3.4 bridging F per nm²", "note": "0.6 per nm²; no bond to the surface; its class is unchecked against measurements", "r²SCAN+rVV10": -0.47, "rev-vdW-DF2": -0.29, "RPBE-D3": -0.27, "HSE06-D3": -0.4, "ωB97M-V": -0.44}, {"member": "hydroxylated bixbyite In₂O₃(111), with 3.4 bridging OH per nm²", "note": "0.6 per nm²; no bond to the surface; its class is unchecked against measurements", "r²SCAN+rVV10": -0.41, "rev-vdW-DF2": -0.25, "RPBE-D3": -0.25, "HSE06-D3": -0.37, "ωB97M-V": -0.4}], "agreement": {"margin": 0.05, "all methods": {"on_each_member's_sign": {"agree": 3, "disagree": 0}, "on_each_pair's_order": {"agree": 0, "disagree": 0, "too_close_to_tell": 3}}, "rev-vdW-DF2 against r²SCAN+rVV10": {"on_each_member's_sign": {"agree": 3, "disagree": 0}, "on_each_pair's_order": {"agree": 0, "disagree": 0, "too_close_to_tell": 3}, "mean_difference": 0.173, "mean_absolute_difference_as_percent_of_the_mean_size": 39.4, "mean_absolute_difference_in_changes_between_members_as_percent_of_their_mean_size": null}, "RPBE-D3 against r²SCAN+rVV10": {"on_each_member's_sign": {"agree": 3, "disagree": 0}, "on_each_pair's_order": {"agree": 0, "disagree": 0, "too_close_to_tell": 3}, "mean_difference": 0.18, "mean_absolute_difference_as_percent_of_the_mean_size": 40.9, "mean_absolute_difference_in_changes_between_members_as_percent_of_their_mean_size": null}, "HSE06-D3 against r²SCAN+rVV10": {"on_each_member's_sign": {"agree": 3, "disagree": 0}, "on_each_pair's_order": {"agree": 0, "disagree": 0, "too_close_to_tell": 3}, "mean_difference": 0.0633, "mean_absolute_difference_as_percent_of_the_mean_size": 14.4, "mean_absolute_difference_in_changes_between_members_as_percent_of_their_mean_size": null}, "ωB97M-V against r²SCAN+rVV10": {"on_each_member's_sign": {"agree": 3, "disagree": 0}, "on_each_pair's_order": {"agree": 0, "disagree": 0, "too_close_to_tell": 3}, "mean_difference": 0.02, "mean_absolute_difference_as_percent_of_the_mean_size": 4.5, "mean_absolute_difference_in_changes_between_members_as_percent_of_their_mean_size": null}}}]}